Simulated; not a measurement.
{"title": "C dissolved in β-W, between its sites and at its vacancies", "series": ["C in elemental metals, at vacancies", "C in elemental metals, between the sites", "Light impurities in β-W, at vacancies", "Light impurities in β-W, between the sites"], "method": "Plane-wave PAW DFT in VASP 6.6.1, in a neutral periodic cell of the ideal crystal, of fixed size, with no spin–orbit coupling. The supercells have no spin, though PBEsol tested the guest's main structures for a moment. The learned potentials PET-OMat-S 1.0 and PET-MAD-S 1.6 proposed structures and shaped the optimiser's steps, and give none of the values. r²SCAN relaxed them with quicker settings: a coarse 2×2×2 k-mesh, a smearing of 0.2 eV, a cutoff of 400 eV, and softer PAW datasets, some with fewer semicore shells. Those also gave the guest's force constants, by central differences with the host held still. Its final energies are single points at 500 eV, with the recommended or harder datasets, on a 4×4×4 mesh in the coarse mesh's density (Harris's energy), extrapolated from a smearing of 0.1 eV to none. For those each structure was given any symmetry that it had within 0.1 Å, and stretched to those datasets' lattice, which was relaxed at 800 eV. r²SCAN+rVV10, PBEsol and RPBE gave single points at those structures on the coarse mesh, stretched to each one's own lattice (for r²SCAN+rVV10 only to first order, by the pressure), and take r²SCAN's correction for the mesh and its force constants. Each relaxed its own gases and elements.", "search": "Each potential relaxed the guest from starts all over the crystal and within 2.8 Å of each vacancy, and shook the lowest forms. r²SCAN screened the unlike low ones by single points, and relaxed the likeliest. A lower form can be missed, and the guest meets no other defect or guest. Twenty random cases were searched again, harder and from another seed but with the same potentials. They gave no lower interstitial, and one trap that was 0.04 eV lower. ", "definitions": "A solution energy is that of putting one guest atom in the crystal, in the lowest form found, and is positive where that costs energy. It's static unless it has the zero-point energies, of the guest and the gas alone. At a vacancy the guest may take the empty site or lie beside it, and the removed atom joins the host. A binding energy is that gained when an interstitial guest meets a vacancy that is already there. A solubility is the guests per host atom in equilibrium with 1 bar of each named gas, for an ideal gas and guests that don't meet. Above about −2 it only says how far the guest's activity must fall for the solution to be dilute, and any compound that the guest forms with the host would cap it. Values at a temperature count the guest's own harmonic vibrations and its equivalent places, but not the host's vibrations, expansion, melting or changes of phase, which can be worth a decade or two. A relaxation volume is the defect's swelling of the crystal at a fixed shape: the rise in the cell's pressure times its volume, over the bulk modulus for an even scaling of the perfect crystal. A free crystal's can differ much where the crystal is anisotropic or its atoms shift under pressure, and a small one even in sign. The strain energy is roughly what the even swelling would release, and hasn't been taken off.", "known_errors": "The main method was set against measurements of B, C, N or O in metals, few of which are the metals of chips: 4 heats of solution were off by 35% on average (0.32 eV, at worst 0.76, and 1 too high), and their changes between hosts by 29%, with the right sign in 3 of the 3 large ones; 3 heats of solution under −2 eV were off by 3% on average (0.18 eV, at worst 0.25, and 2 too high), and their changes between hosts by 15%, with the right sign in 2 of the 2 large ones; 3 solubilities were off by 1.6 decades on average (at worst 1.6, and 1 too high). That missed our marks for the heats of solution. Any other quantity here is unchecked. In tests, a still finer mesh moved solution and binding energies by up to 0.07 eV (6%) in eight cases, harder datasets at 600 eV by up to 0.04 eV (1%) in six, and a self-consistent density moved five solution energies by up to 0.03 eV (1%). Seventeen metals' vacancies were within 3% of a second program's. The fine mesh's own correction can be 0.6 eV (20 to 60%), so the other methods, which borrow it, aren't wholly independent. The cell's size wasn't tested. Relaxation volumes come from the coarse mesh, and were up to 12% off for five interstitials, and probably about 20% for copper's vacancy, though one doubtful test gave 50%.", "host": {"name": "β-W", "structure": "A15 (the β phase)", "space_group": "Pm-3n (223)", "r²SCAN lattice constants, Å": [5.061, 5.061, 5.061], "r²SCAN bulk modulus, under a uniform stretch with no relaxation, GPa": 316, "supercell": "128 sites, about 14 Å or more from their images"}, "forms": {"as an interstitial": {"solution energy, eV": {"from diamond": {"static": {"r²SCAN": 1.92, "r²SCAN+rVV10": 1.94, "PBEsol": 1.8, "RPBE": 1.76}}, "from CH₄, leaving H₂": {"static": {"r²SCAN": 3.27, "r²SCAN+rVV10": 3.16, "PBEsol": 3.09, "RPBE": 3.2}, "with zero-point energies": {"r²SCAN": 2.71, "r²SCAN+rVV10": 2.6, "PBEsol": 2.55, "RPBE": 2.67}}}, "agreement": "r²SCAN, r²SCAN+rVV10, PBEsol and RPBE put the static solution energy from diamond from 1.76 to 1.94 eV, a spread of 9% of r²SCAN's value.", "log₁₀ of the solubility in this form": {"under CH₄ and H₂": {"100 °C": {"r²SCAN": -33.1, "r²SCAN+rVV10": -31.6, "PBEsol": -30.8, "RPBE": -32.5}, "400 °C": {"r²SCAN": -15.8, "r²SCAN+rVV10": -14.9, "PBEsol": -14.5, "RPBE": -15.4}, "800 °C": {"r²SCAN": -7.5, "r²SCAN+rVV10": -7.0, "PBEsol": -6.7, "RPBE": -7.3}}}, "r²SCAN's lowest form": {"form": "The guest lies 1.61 Å from the nearest site, which is one of W.", "guest's nearest atoms' distances, Å": {"W": [1.96, 1.96, 2.16, 2.16, 2.25]}, "guest's Bader charge, e": -1.5, "guest's Bader volume, Å³": 9.0, "quanta of the guest's vibrations, meV": [43, 68, 112], "relaxation volume, Å³": 7.3, "strain energy of the fixed cell, eV": 0.03, "atoms around the guest (x y z from it, Å)": "W 1.54 -1.14 0.39; W -1.54 0.39 -1.14; W 1.21 1.54 -0.93; W -1.21 -0.93 1.54; W 0.00 1.59 1.59; W 1.28 -0.97 -2.20; W -1.28 -2.20 -0.97; W -1.31 2.90 -0.99; W 1.31 -0.99 2.90; W 2.56 1.57 1.60; W -2.56 1.60 1.57"}}, "at a vacancy": {"site": "W has 2 kinds of site, and its lowest vacancy found is on the Wyckoff site 6c with or without the guest.", "lone vacancy's formation energy, eV": {"r²SCAN": 3.78, "r²SCAN+rVV10": 3.92, "PBEsol": 3.84, "RPBE": 3.53}, "solution energy, with the making of the vacancy, eV": {"from diamond": {"static": {"r²SCAN": 3.89, "r²SCAN+rVV10": 3.96, "PBEsol": 3.72, "RPBE": 3.59}}, "from CH₄, leaving H₂": {"static": {"r²SCAN": 5.24, "r²SCAN+rVV10": 5.18, "PBEsol": 5.01, "RPBE": 5.04}, "with zero-point energies": {"r²SCAN": 4.65, "r²SCAN+rVV10": 4.58, "PBEsol": 4.43, "RPBE": 4.46}}}, "binding energy, eV": {"static": {"r²SCAN": 1.81, "r²SCAN+rVV10": 1.91, "PBEsol": 1.92, "RPBE": 1.7}, "with zero-point energies": {"r²SCAN": 1.85, "r²SCAN+rVV10": 1.94, "PBEsol": 1.96, "RPBE": 1.73}}, "agreement": "r²SCAN, r²SCAN+rVV10, PBEsol and RPBE put the static binding energy from 1.70 to 1.92 eV, a spread of 12% of r²SCAN's value.", "log₁₀ of the vacancies per host atom that would trap half of the guests": {"100 °C": {"r²SCAN": -24.6, "r²SCAN+rVV10": -25.9, "PBEsol": -26.1, "RPBE": -23.1}, "400 °C": {"r²SCAN": -13.6, "r²SCAN+rVV10": -14.3, "PBEsol": -14.4, "RPBE": -12.7}, "800 °C": {"r²SCAN": -8.5, "r²SCAN+rVV10": -8.9, "PBEsol": -9.0, "RPBE": -8.0}}, "log₁₀ of the solubility in this form, with vacancies in equilibrium": {"under CH₄ and H₂": {"100 °C": {"r²SCAN": -59.1, "r²SCAN+rVV10": -58.2, "PBEsol": -56.2, "RPBE": -56.6}, "400 °C": {"r²SCAN": -30.0, "r²SCAN+rVV10": -29.5, "PBEsol": -28.4, "RPBE": -28.6}, "800 °C": {"r²SCAN": -16.3, "r²SCAN+rVV10": -16.0, "PBEsol": -15.3, "RPBE": -15.4}}}, "in r²SCAN": {"form": "The guest lies 1.2 Å from the nearest site, which is one of W. Site with no atom of its own within 0.7 Å: W (1.2 Å from the guest).", "guest's nearest atoms' distances, Å": {"W": [2.19, 2.19, 2.21, 2.21, 2.59, 2.59]}, "guest's Bader charge, e": -1.35, "guest's Bader volume, Å³": 11.2, "quanta of the guest's vibrations, meV": [38, 54, 57], "relaxation volume, Å³": -5.2, "strain energy of the fixed cell, eV": 0.01, "atoms around the guest (x y z from it, Å)": "W 1.21 -1.63 -0.84; W -1.21 0.84 1.63; W 1.28 -0.42 1.75; W -1.28 -1.75 0.42; W -2.28 0.85 -0.87; W 2.28 0.87 -0.85; W 1.28 2.15 1.71; W -1.28 -1.71 -2.15"}}}, "run_times": ["a perfect crystal, relaxed in r²SCAN in VASP, 4 runs (1 to 8 atoms): 68 to 435 s each on 32 vCPUs (AMD EPYC).", "a perfect crystal, relaxed in PBEsol in VASP, 3 runs (1 to 8 atoms): 49 to 154 s each on 32 vCPUs (AMD EPYC).", "a perfect crystal, relaxed in RPBE in VASP, 3 runs (1 to 8 atoms): 35 to 237 s each on 32 vCPUs (AMD EPYC, Intel Xeon).", "a perfect crystal, relaxed in r²SCAN+rVV10 in VASP, 3 runs (1 to 8 atoms): 68 to 271 s each on 32 vCPUs (AMD EPYC).", "a reference gas, relaxed in r²SCAN in VASP, with its vibrations, 2 runs (2 to 5 atoms): 197 to 443 s each on 16 vCPUs (AMD EPYC).", "a reference gas, relaxed in PBEsol in VASP, with its vibrations, 2 runs (2 to 5 atoms): 195 to 223 s each on 16 vCPUs (AMD EPYC).", "a reference gas, relaxed in RPBE in VASP, with its vibrations, 2 runs (2 to 5 atoms): 90 to 269 s each on 16 vCPUs (AMD EPYC, Intel Xeon).", "a reference gas, relaxed in r²SCAN+rVV10 in VASP, with its vibrations, 2 runs (2 to 5 atoms): 550 to 2,214 s each on 16 vCPUs (AMD EPYC).", "single points in r²SCAN and r²SCAN+rVV10 in VASP, with Bader charges by critic2, and r²SCAN's levels on the fine mesh, 5 runs (127 to 129 atoms): 5,396 to 15,578 s each on 32 vCPUs (AMD EPYC).", "a PBEsol single point in VASP, on the coarse mesh, 5 runs (127 to 129 atoms): 1,804 to 2,377 s each on 16 vCPUs (AMD EPYC, Intel Xeon).", "a RPBE single point in VASP, on the coarse mesh, 5 runs (127 to 129 atoms): 1,479 to 2,975 s each on 16 vCPUs (AMD EPYC, Intel Xeon).", "a search for forms and paths with the learned potential PET-OMat-S 1.0, which only proposes structures (129 atoms): 329 s on 8 vCPUs (Intel Xeon).", "a search for forms and paths with the learned potential PET-MAD-S 1.6, which only proposes structures (129 atoms): 676 s on 8 vCPUs (Intel Xeon).", "the choice of the next runs, with any further paths from the learned potential PET-OMat-S 1.0, 3 runs: 2 to 3 s each on 4 vCPUs (AMD EPYC, Intel Xeon).", "a r²SCAN single point in VASP, to screen a proposed structure, 11 runs (127 to 129 atoms): 1,790 to 3,971 s each on 16 vCPUs (AMD EPYC, Intel Xeon).", "a r²SCAN relaxation in VASP, with the guest's force constants, 3 runs (128 to 129 atoms): 6,430 to 15,276 s each on 32 vCPUs (AMD EPYC, Intel Xeon).", "a r²SCAN search for a saddle in VASP, with the guest's force constants and a descent to its ends (129 atoms): 15,805 s on 32 vCPUs (Intel Xeon).", "PBEsol single points in VASP, with and without spin, 3 runs (128 to 129 atoms): 4,535 to 7,690 s each on 16 vCPUs (AMD EPYC, Intel Xeon).", "a search for single sites' forms with the learned potential PET-MAD-S 1.6, which only proposes structures (127 atoms): 372 s on 4 vCPUs (AMD EPYC).", "a search for single sites' forms with the learned potential PET-OMat-S 1.0, which only proposes structures (127 atoms): 322 s on 4 vCPUs (AMD EPYC).", "a r²SCAN relaxation in VASP, 2 runs (127 atoms): 3,703 to 4,200 s each on 32 vCPUs (AMD EPYC).", "a search for the guest's forms at a vacancy with the learned potential PET-OMat-S 1.0, which only proposes structures (128 atoms): 202 s on 8 vCPUs (Intel Xeon).", "a search for the guest's forms at a vacancy with the learned potential PET-MAD-S 1.6, which only proposes structures (128 atoms): 398 s on 8 vCPUs (AMD EPYC)."]}